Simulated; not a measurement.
{"series": "Pairs of an interstitial C with a defect between the sites in 4H-SiC, at the charge +1", "what_changes": "the partner", "about": "These values are gathered from the members' own records, and the series may have further members that aren't given here. A pair of members is compared in the methods that have both. The methods disagree on it if two put it in opposite orders, each by more than any stated margin, and it's otherwise too close to tell if one is within that margin. Signs are counted likewise. A percentage is null where the mean size is within the margin. Agreement between methods doesn't show that they're right.", "quantities": [{"quantity": "the relaxation volume with the Fermi level tied to the conduction band's edge, in Å³", "methods_and_checks": ["Plane-wave PAW DFT, from supercells' stresses, with each method on its own lattice. Against measurements, and as a share of their mean size, HSE06 missed the volumes of 12 dopants in Si, Ge, GaAs and diamond by 20% on average, the pressure shifts of 16 levels in Si, Ge, GaAs and InP by 19%, and the traceless dipoles of 6 defects in Si and diamond by 26%, with every clear sign right. Most of those levels' shifts are largely the band's own. No other host was checked, and so no oxide or nitride."], "members": [{"member": "an interstitial C", "HSE06": 20.5, "DD-r²SCAN": 20.7, "r²SCAN": 21.0}, {"member": "an interstitial H", "HSE06": 13.6, "DD-r²SCAN": 13.8, "r²SCAN": 14.0}, {"member": "an interstitial N", "HSE06": 18.8, "DD-r²SCAN": 19.0, "r²SCAN": 19.3}, {"member": "an interstitial O", "HSE06": 18.7, "DD-r²SCAN": 18.9, "r²SCAN": 19.2}], "agreement": {"margin": 0.7, "all methods": {"on_each_member's_sign": {"agree": 4, "disagree": 0}, "on_each_pair's_order": {"agree": 5, "disagree": 0, "too_close_to_tell": 1}}, "DD-r²SCAN against HSE06": {"on_each_member's_sign": {"agree": 4, "disagree": 0}, "on_each_pair's_order": {"agree": 5, "disagree": 0, "too_close_to_tell": 1}, "mean_difference": 0.2, "mean_absolute_difference_as_percent_of_the_mean_size": 1.1, "mean_absolute_difference_in_changes_between_members_as_percent_of_their_mean_size": 0.0}, "r²SCAN against HSE06": {"on_each_member's_sign": {"agree": 4, "disagree": 0}, "on_each_pair's_order": {"agree": 5, "disagree": 0, "too_close_to_tell": 1}, "mean_difference": 0.475, "mean_absolute_difference_as_percent_of_the_mean_size": 2.7, "mean_absolute_difference_in_changes_between_members_as_percent_of_their_mean_size": 1.4}}}]}